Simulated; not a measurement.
{"material": "P2/c InTaO₄(110) on Pnma YAlO₃(100)", "family": "junctions of semiconductors and insulators", "design": {"substrate": "YAlO3", "film": "InTaO4", "fit": 1}, "method": "One abrupt interface between two stoichiometric slabs in vacuum, at 0 K, with the film strained to the substrate. Indices are on the axes of each space group's standard setting. Each crystal was relaxed beforehand in r²SCAN+rVV10 in VASP. The learned potential PET-MAD ranked its faces and endings, and with D3 chose the arrangement, and but for magnetic metals and some other magnets set the film's thinning and inner displacements and each slab's far face, which DFT holds as they are. r²SCAN+rVV10 in our DFT code (PAW, 480 eV, dipole correction) relaxed up to 6 Å on each side of the interface, and the same atoms of each slab alone, for up to three pairs of endings. The values are those of the pair with the highest work of separation less the cost of its two cuts, which is the potential's less what the bare slabs gain in DFT. Band edges are those of the unstrained bulk crystals in HSE06, plus any spin–orbit shift from r²SCAN in VASP, lined up by the atoms' potentials in each slab's middle, and followed to the interface along any field there.", "check_against_measurements": {"summary": "The valence offsets were compared with published measurements on 103 pairs, whatever face was measured, and the conduction offsets on 40, many of them derived from measured gaps. They were 0.91 and 0.93 eV off (root mean square). Half of the valence offsets were within 0.38 eV, but 19 missed by over 1 eV, and the worst by 3.9 eV. Sorted afterwards, those with a face that is said to be made neutral by a partly filled plane, or with a warning of a field, did no better than predicting no change, and those with a gap of over 6 eV were about 1.2 eV off. The work and the dipole are unchecked. About a fifth of the library was added after this comparison: most of its magnets, ordered alloys and semimetals, every crystal of over 24 atoms, and those with Pr, Nd or a noble gas.", "properties": {"valence offset": {"bar": "missed, with a mean error in a change of 0.92 eV, against a bar of 0.35 and 1.76 for predicting no change", "least_change_taken_as_resolved": "0.95 eV"}, "conduction offset": {"bar": "missed, with a mean error in a change of 0.70 eV, against a bar of 0.35 and 1.42 for predicting no change", "least_change_taken_as_resolved": "0.95 eV"}}}, "warnings": ["Nothing tests how far the two crystals would react in time, or whether this interface could be grown. Other faces, endings or oxygen contents can give very different values."], "substrate": {"formula": "YAlO3", "space_group": "Pnma", "lattice_lengths_A": [5.308, 7.359, 5.168], "face": "(100)", "cells_in_the_ending": 1, "outer_planes_before_relaxing": "O₂, YAl₂O at 1.0 Å, YO at 1.3 Å, O₂ at 2.2 Å", "on_the_relaxed_bare_face": "each element's outermost atom lies at a depth of 0.0 Å for O, 0.6 Å for Y and 1.0 Å for Al", "hse06_gap_eV": 7.36, "r2scan_rvv10_gap_without_spin_orbit_coupling_eV": 6.24, "spin_orbit_coupling_included": true, "bare_ionisation_energy_eV": 7.95, "bare_electron_affinity_eV": 0.59}, "film": {"formula": "InTaO4", "space_group": "P2/c", "lattice_lengths_A": [4.837, 5.782, 5.162], "face": "(110)", "cells_in_the_ending": 1, "outer_planes_before_relaxing": "InTaO₂, O₂ at 0.8 Å, O₂ at 2.0 Å, InTaO₂ at 2.7 Å", "on_the_relaxed_bare_face": "each element's outermost atom lies at a depth of 0.0 Å for O, 0.7 Å for In and 0.8 Å for Ta", "note": "The lattice lengths are the unstrained crystal's, and the bare levels the strained film's.", "hse06_gap_eV": 5.36, "r2scan_rvv10_gap_without_spin_orbit_coupling_eV": 4.31, "spin_orbit_coupling_included": true, "bare_ionisation_energy_eV": 8.26, "bare_electron_affinity_eV": 2.9}, "fit": "1 cell of InTaO₄(110) on 1 of YAlO₃(100), with [001] along [001], in 38.0 Å² and 130 atoms; the film is strained by +0.3% and −2.6% in the plane and +1.3% along its normal", "values": {"valence_offset_eV": 0.72, "conduction_offset_eV": -1.28, "work_of_separation_J_per_m2": 1.65, "shortest_distance_across_A": 2.15, "interface_dipole_eV": 1.03, "alignment": "straddling (type I), with the lower conduction edge in InTaO₄ and the higher valence edge in InTaO₄"}, "standard_errors": {}, "definitions": {"valence_offset_eV": "The film's valence edge less the substrate's.", "conduction_offset_eV": "The film's conduction edge less the substrate's.", "work_of_separation_J_per_m2": "The energy to part the interface into two relaxed slabs, with the film still strained.", "shortest_distance_across_A": "The shortest distance between an atom of the substrate and one of the film.", "interface_dipole_eV": "How far joining raises the film's levels against the substrate's, from where a common vacuum level puts them."}, "search": ["the learned potential PET-MAD, with D3's dispersion, relaxed 32 placings, and has a work of separation of 1.67 J/m² for this one", "YAlO₃ ends, before relaxing and in one cell of its face, in O₂, YAl₂O at 1.0 Å, YO at 1.3 Å, O₂ at 2.2 Å", "InTaO₄ ends, before relaxing and in one cell of its face, in InTaO₂, O₂ at 0.8 Å, O₂ at 2.0 Å, InTaO₂ at 2.7 Å"], "other_endings": [], "bonding": "shortest distance across 2.15 Å (O–Y, the film's atom first); contacts within 1.17 times their covalent radii and 0.7 Å of both atoms' shortest: O–Y 5.3 per nm² at 2.15–2.48 Å, Ta–O 2.6 per nm² at 2.16 Å, In–O 2.6 per nm² at 2.17 Å", "structure": {"cell_A": [[5.168, 0.0, 0.0], [0.0, 7.359, 0.0], [0.0, 0.0, 51.2]], "symbols": "O O Y O Al Al O Y O O O O Y O Al Al O Y O O O O Y O Al Al O Y O O O O Y O Al Al O Y O O O O Y O Al Al O Y O O O O Y O Al Al O Y O O O O Y O Al Al O Y O O O O Ta In O O O O In Ta O O O O Ta In O O O O In Ta O O O O Ta In O O O O In Ta O O O O Ta In O O O O In Ta O O O O Ta In O O O O In Ta O O", "substrate_atoms": 70, "positions_from_the_learned_potential_A": [[3.52, 3.56, 6.7], [3.52, 0.12, 6.7], [2.73, 5.52, 7.35], [0.43, 1.84, 7.42], [5.05, 0.09, 7.7], [5.05, 3.59, 7.7], [4.95, 5.52, 7.62], [2.62, 1.84, 7.78], [1.5, 3.98, 8.65], [1.5, 7.06, 8.66], [4.13, 3.37, 9.25], [4.13, 0.31, 9.25], [0.12, 5.52, 9.96], [2.15, 1.84, 10.14], [2.58, 0.02, 10.25], [2.58, 3.66, 10.25], [3.01, 5.52, 10.34], [5.12, 1.84, 10.58], [1.08, 4.01, 11.38], [1.08, 7.03, 11.38], [3.65, 3.36, 11.84], [3.65, 0.32, 11.84], [2.52, 5.52, 12.66], [0.43, 1.84, 12.82], [0.0, 0.0, 12.93], [0.0, 3.68, 12.93], [4.74, 5.52, 13.05], [2.64, 1.84, 13.21], [1.52, 4.0, 14.03], [1.52, 7.04, 14.03], [4.1, 3.36, 14.49], [4.1, 0.32, 14.49], [0.06, 5.52, 15.31], [2.15, 1.84, 15.48], [2.58, 0.0, 15.59], [2.58, 3.68, 15.59], [3.01, 5.52, 15.7], [5.11, 1.84, 15.86], [1.07, 4.0, 16.69], [1.07, 7.04, 16.69], [3.65, 3.36, 17.14], [3.65, 0.32, 17.14], [2.52, 5.52, 17.97], [0.43, 1.84, 18.13], [0.0, 0.0, 18.24], [0.0, 3.68, 18.24], [4.74, 5.52, 18.35], [2.64, 1.84, 18.52], [1.53, 3.99, 19.31], [1.53, 7.04, 19.32], [4.1, 3.36, 19.8], [4.1, 0.31, 19.8], [0.05, 5.53, 20.61], [2.19, 1.84, 20.82], [2.59, 7.33, 20.91], [2.59, 3.71, 20.9], [3.0, 5.52, 21.02], [5.08, 1.84, 21.17], [1.03, 3.94, 21.87], [1.05, 7.1, 21.92], [3.63, 3.41, 22.52], [3.64, 0.27, 22.53], [2.6, 5.52, 23.47], [0.21, 1.84, 23.47], [0.09, 7.28, 23.44], [0.08, 3.77, 23.4], [4.79, 5.53, 23.58], [2.43, 1.84, 23.73], [1.54, 3.83, 24.44], [1.56, 7.2, 24.53], [4.41, 3.33, 44.44], [4.95, 6.75, 44.5], [4.93, 5.02, 43.73], [4.6, 1.35, 43.82], [1.48, 4.62, 43.33], [2.74, 0.75, 43.19], [4.06, 5.3, 42.11], [0.45, 1.71, 42.0], [2.2, 4.48, 41.39], [2.14, 0.82, 41.46], [1.37, 6.46, 41.19], [3.1, 2.64, 41.16], [3.79, 0.41, 40.38], [0.4, 3.95, 40.3], [4.74, 2.26, 40.09], [4.79, 5.97, 40.08], [1.2, 1.32, 39.58], [2.99, 5.01, 39.41], [4.01, 2.4, 38.37], [0.58, 6.08, 38.2], [2.2, 1.43, 37.71], [2.22, 5.12, 37.69], [1.42, 3.42, 37.48], [3.18, 6.97, 37.43], [3.85, 4.76, 36.6], [0.44, 0.95, 36.56], [4.81, 6.61, 36.34], [4.83, 2.94, 36.33], [1.28, 5.65, 35.83], [3.02, 1.98, 35.66], [4.07, 6.73, 34.61], [0.64, 3.05, 34.44], [2.27, 5.76, 33.95], [2.29, 2.09, 33.94], [1.49, 0.4, 33.72], [3.25, 3.94, 33.68], [3.91, 1.73, 32.84], [0.51, 5.28, 32.8], [4.88, 3.58, 32.58], [4.89, 7.27, 32.57], [1.35, 2.62, 32.08], [3.09, 6.31, 31.91], [4.1, 3.68, 30.87], [0.71, 0.04, 30.69], [2.29, 2.74, 30.18], [2.34, 6.43, 30.2], [1.5, 4.75, 30.0], [3.28, 0.94, 29.87], [3.98, 6.06, 29.15], [0.56, 2.23, 29.02], [4.93, 0.52, 28.82], [4.89, 4.22, 28.89], [1.45, 6.95, 28.3], [3.04, 3.45, 28.17], [4.37, 0.5, 27.07], [0.51, 4.22, 26.97], [2.43, 7.29, 26.52], [2.2, 3.78, 26.5], [2.54, 1.98, 25.87], [3.05, 5.36, 25.88]], "relaxed_positions_A": [[3.52, 3.56, 6.7], [3.52, 0.12, 6.7], [2.73, 5.52, 7.35], [0.43, 1.84, 7.42], [5.05, 0.09, 7.7], [5.05, 3.59, 7.7], [4.95, 5.52, 7.62], [2.62, 1.84, 7.78], [1.5, 3.98, 8.65], [1.5, 7.06, 8.66], [4.13, 3.37, 9.25], [4.13, 0.31, 9.25], [0.12, 5.52, 9.96], [2.15, 1.84, 10.14], [2.58, 0.02, 10.25], [2.58, 3.66, 10.25], [3.01, 5.52, 10.34], [5.12, 1.84, 10.58], [1.08, 4.01, 11.38], [1.08, 7.03, 11.38], [3.65, 3.36, 11.84], [3.65, 0.32, 11.84], [2.52, 5.52, 12.66], [0.43, 1.84, 12.82], [0.0, 0.0, 12.93], [0.0, 3.68, 12.93], [4.74, 5.52, 13.05], [2.64, 1.84, 13.21], [1.52, 4.0, 14.03], [1.52, 7.04, 14.03], [4.1, 3.36, 14.49], [4.1, 0.32, 14.49], [0.06, 5.52, 15.31], [2.15, 1.84, 15.48], [2.58, 0.0, 15.59], [2.58, 3.68, 15.59], [3.01, 5.52, 15.7], [5.11, 1.84, 15.86], [1.07, 4.0, 16.69], [1.07, 7.04, 16.69], [3.65, 3.36, 17.14], [3.65, 0.32, 17.14], [2.52, 5.52, 17.97], [0.43, 1.84, 18.13], [0.0, 0.0, 18.24], [0.0, 3.68, 18.24], [4.74, 5.52, 18.35], [2.64, 1.84, 18.52], [1.53, 3.99, 19.32], [1.53, 7.05, 19.33], [4.1, 3.36, 19.81], [4.1, 0.31, 19.81], [0.05, 5.52, 20.61], [2.19, 1.84, 20.83], [2.6, 7.33, 20.91], [2.59, 3.71, 20.9], [3.0, 5.52, 21.01], [5.09, 1.84, 21.17], [1.04, 3.94, 21.89], [1.06, 7.09, 21.93], [3.64, 3.41, 22.52], [3.65, 0.27, 22.53], [2.6, 5.52, 23.46], [0.2, 1.84, 23.48], [0.09, 7.28, 23.45], [0.08, 3.77, 23.41], [4.8, 5.52, 23.59], [2.43, 1.84, 23.72], [1.55, 3.83, 24.44], [1.56, 7.2, 24.53], [4.4, 3.34, 44.46], [4.94, 6.75, 44.52], [4.92, 5.02, 43.75], [4.59, 1.35, 43.84], [1.47, 4.63, 43.34], [2.73, 0.75, 43.21], [4.04, 5.3, 42.13], [0.44, 1.72, 42.02], [2.18, 4.49, 41.41], [2.12, 0.82, 41.48], [1.36, 6.46, 41.21], [3.09, 2.64, 41.18], [3.78, 0.41, 40.4], [0.39, 3.95, 40.32], [4.73, 2.26, 40.11], [4.78, 5.98, 40.1], [1.19, 1.32, 39.6], [2.98, 5.01, 39.42], [4.0, 2.4, 38.39], [0.56, 6.08, 38.22], [2.19, 1.43, 37.73], [2.21, 5.13, 37.71], [1.41, 3.43, 37.49], [3.17, 6.98, 37.45], [3.83, 4.76, 36.61], [0.43, 0.95, 36.58], [4.8, 6.61, 36.36], [4.82, 2.94, 36.34], [1.27, 5.65, 35.85], [3.01, 1.98, 35.68], [4.06, 6.73, 34.63], [0.63, 3.05, 34.46], [2.26, 5.76, 33.97], [2.27, 2.1, 33.96], [1.47, 0.4, 33.74], [3.24, 3.95, 33.7], [3.9, 1.73, 32.86], [0.5, 5.28, 32.82], [4.87, 3.58, 32.6], [4.88, 7.27, 32.59], [1.34, 2.62, 32.1], [3.07, 6.31, 31.93], [4.09, 3.69, 30.89], [0.7, 0.05, 30.7], [2.28, 2.74, 30.19], [2.33, 6.43, 30.21], [1.49, 4.75, 30.02], [3.28, 0.94, 29.89], [3.97, 6.06, 29.16], [0.54, 2.24, 29.03], [4.92, 0.52, 28.83], [4.88, 4.22, 28.89], [1.44, 6.95, 28.31], [3.03, 3.44, 28.16], [4.36, 0.5, 27.08], [0.5, 4.24, 26.98], [2.42, 7.29, 26.52], [2.19, 3.79, 26.5], [2.54, 1.98, 25.86], [3.05, 5.36, 25.89]], "largest_force_eV_per_A": 0.006}, "run_times": ["structure search with the learned potential PET-MAD and D3 (130 atoms): 336 s on 16 vCPUs (AMD EPYC).", "r²SCAN+rVV10 potentials and edges of a bulk crystal in our DFT code, 2 runs (12 to 20 atoms): 5 to 11 s each on 16 vCPUs (AMD EPYC).", "HSE06 band edges of a bulk crystal in our DFT code, 2 runs (12 to 20 atoms): 8 s each on 16 vCPUs (AMD EPYC).", "r²SCAN+rVV10 relaxation of a slab in our DFT code, 3 runs (60 to 130 atoms): 55 to 349 s each on 16 vCPUs (Intel Xeon).", "r²SCAN+rVV10 single point of a slab in our DFT code, 3 runs (60 to 130 atoms): 34 to 196 s each on 16 vCPUs (Intel Xeon)."]}